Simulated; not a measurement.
{"material": "P-6m2 NbN(10-10) on Pbam Ca₂SnO₄(111)", "family": "metals on semiconductors and insulators", "design": {"substrate": "Ca2SnO4", "film": "NbN P-6m2", "fit": 1}, "method": "One abrupt interface between two stoichiometric slabs in vacuum, at 0 K, with the film strained to the substrate. Indices are on the axes of each space group's standard setting. Each crystal was relaxed beforehand in r²SCAN+rVV10 in VASP. The learned potential PET-MAD ranked its faces and endings, and with D3 chose the arrangement, and but for magnetic metals and some other magnets set the film's thinning and inner displacements and each slab's far face, which DFT holds as they are. r²SCAN+rVV10 in our DFT code (PAW, 480 eV, dipole correction) relaxed up to 6 Å on each side of the interface, and the same atoms of each slab alone, for up to three pairs of endings. The values are those of the pair with the highest work of separation less the cost of its two cuts, which is the potential's less what the bare slabs gain in DFT. Band edges are those of the unstrained bulk crystals in HSE06, plus any spin–orbit shift from r²SCAN in VASP, lined up by the atoms' potentials in each slab's middle, and followed to the interface along any field there.", "check_against_measurements": {"summary": "The barriers were compared with published measurements on 249 pairs, whatever face was measured and with a pair's two barriers related by its measured gap, and were 0.45 eV off for electrons and 0.53 for holes (root mean square), with the largest misses on wide gaps. Their differences between two substrates under one metal beat predicting none, though for electrons only narrowly without the gaps of over 5 eV, but those between two metals on one substrate didn't: they were 0.44 eV off against 0.38, though 70% of those measured at 0.2 eV or more had the right sign. The works were compared with those of 62 pairs, mostly from liquid drops on ceramics or glass and then raised by 28% (the median by which the solid metals' calculated surface energies exceed their liquids' measured surface tensions), and were 0.76 J/m² too high on average, most of all on nitrides, SiC and diamond, and their differences were worse than predicting none (1.04 against 0.54 J/m²). The dipole is unchecked. Where two metals' barriers were calculated to differ by 0.65 eV or more, the measured difference was typically a third of that, so a ranking of metals is the calculation's, and may not hold in real contacts. The 25 electron barriers that were calculated at 0.6 eV or less, with 1.5 eV or more for holes, were 0.5 eV too low on average. About a fifth of the library was added after this comparison: most of its magnets, ordered alloys and semimetals, every crystal of over 24 atoms, and those with Pr, Nd or a noble gas. Eleven electron barriers with those metals, seven of them Cr's, were then 0.77 eV off, or 0.43 without Cr on BN, which was 2.2 eV too low. Three more were stopped unfinished.", "properties": {"electron barrier": {"bar": "missed, with an error in a change of substrate of 0.63 eV, against a bar of 0.40 and 1.31 for predicting no change", "least_change_taken_as_resolved": "0.65 eV"}, "hole barrier": {"bar": "missed, with an error in a change of substrate of 0.80 eV, against a bar of 0.40 and 1.71 for predicting no change", "least_change_taken_as_resolved": "0.8 eV"}}, "failed": {"a barrier's change between two metals on one substrate": "an error of 0.44 eV, against a bar of 0.40 and 0.38 for predicting no change", "work of separation": "an error in a change of 1.04 J/m², against a bar of 0.45 and 0.54 for predicting no change"}}, "warnings": ["Nothing tests how far the two crystals would react in time, or whether this interface could be grown. Other faces, endings or oxygen contents can give very different values."], "caution": "Some of these results are doubtful; see the notes after them.", "substrate": {"formula": "Ca2SnO4", "space_group": "Pbam", "lattice_lengths_A": [5.748, 9.68, 3.268], "face": "(111)", "cells_in_the_ending": 1, "outer_planes_before_relaxing": "CaO₃, CaO at 0.7 Å, Sn₂O at 1.0 Å, Ca at 1.2 Å", "on_the_relaxed_bare_face": "each element's outermost atom lies at a depth of 0.0 Å for O, 0.3 Å for Ca and 1.0 Å for Sn", "hse06_gap_eV": 4.47, "r2scan_rvv10_gap_without_spin_orbit_coupling_eV": 3.46, "spin_orbit_coupling_included": true, "bare_ionisation_energy_eV": 6.29, "bare_electron_affinity_eV": 1.81}, "film": {"formula": "NbN", "space_group": "P-6m2", "lattice_lengths_A": [2.948, 2.948, 2.873], "face": "(10-10)", "cells_in_the_ending": 1, "outer_planes_before_relaxing": "N, Nb at 0.9 Å, N at 2.6 Å", "on_the_relaxed_bare_face": "each element's outermost atom lies at a depth of 0.0 Å for N and 0.6 Å for Nb", "note": "The lattice lengths are the unstrained crystal's, and the bare levels the strained film's.", "bare_work_function_eV": 5.62}, "fit": "8 cells of NbN(10-10) on 1 of Ca₂SnO₄(111), with [2-42-3] along [10-1], in 66.7 Å² and 178 atoms; the film is strained by +0.9% and −2.4% in the plane and +0.4% along its normal", "values": {"electron_barrier_eV": 1.16, "hole_barrier_eV": 3.31, "work_of_separation_J_per_m2": 1.29, "shortest_distance_across_A": 1.9, "interface_dipole_eV": 2.65}, "standard_errors": {}, "definitions": {"electron_barrier_eV": "The substrate's conduction edge less the Fermi level.", "hole_barrier_eV": "The Fermi level less the substrate's valence edge.", "work_of_separation_J_per_m2": "The energy to part the interface into two relaxed slabs, with the film still strained.", "shortest_distance_across_A": "The shortest distance between an atom of the substrate and one of the film.", "interface_dipole_eV": "How far joining raises the film's levels against the substrate's, from where a common vacuum level puts them."}, "search": ["the learned potential PET-MAD, with D3's dispersion, relaxed 32 placings, and has a work of separation of 1.39 J/m² for this one", "Ca₂SnO₄ ends, before relaxing and in one cell of its face, in CaO₃, CaO at 0.7 Å, Sn₂O at 1.0 Å, Ca at 1.2 Å", "NbN ends, before relaxing and in one cell of its face, in N, Nb at 0.9 Å, N at 2.6 Å"], "other_endings": [], "bonding": "shortest distance across 1.90 Å (Nb–O, the film's atom first); contacts within 1.17 times their covalent radii and 0.7 Å of both atoms' shortest: Nb–O 3.0 per nm² at 1.90–2.25 Å, N–Ca 4.5 per nm² at 2.55–2.77 Å", "structure": {"cell_A": [[6.612, 0.0, 0.0], [1.615, 10.089, 0.0], [0.0, 0.0, 44.8]], "symbols": "O O Ca O Ca O Sn Sn O Ca O Ca O O O O Ca O Ca O Sn Sn O Ca O Ca O O O O Ca O Ca O Sn Sn O Ca O Ca O O O O Ca O Ca O Sn Sn O Ca O Ca O O O O Ca O Ca O Sn Sn O Ca O Ca O O O O Ca O Ca O Sn Sn O Ca O Ca O O O O Ca O Ca O Sn Sn O Ca O Ca O O Nb N Nb N Nb N Nb N Nb N Nb N Nb N Nb N Nb N Nb N Nb N Nb N Nb N Nb N Nb N Nb N Nb N Nb N Nb N Nb N Nb N Nb N Nb N Nb N Nb N Nb N Nb N Nb N Nb N Nb N Nb N Nb N Nb N Nb N Nb N Nb N Nb N Nb N Nb N Nb N", "substrate_atoms": 98, "positions_from_the_learned_potential_A": [[7.23, 8.72, 6.9], [1.83, 0.02, 7.21], [6.73, 3.78, 7.15], [5.85, 5.8, 7.33], [5.01, 8.51, 7.34], [4.54, 3.34, 7.52], [4.02, 5.23, 7.98], [6.55, 0.04, 7.88], [3.27, 7.06, 7.93], [2.81, 1.87, 8.04], [2.01, 4.48, 8.29], [7.61, 6.91, 8.27], [4.55, 0.5, 8.73], [0.41, 1.94, 8.5], [5.71, 7.8, 9.55], [1.76, 9.22, 9.74], [5.21, 2.7, 9.8], [4.23, 4.99, 10.01], [3.45, 7.73, 10.18], [2.92, 2.48, 10.3], [2.24, 4.38, 10.48], [6.37, 9.46, 10.48], [1.61, 6.29, 10.57], [1.11, 1.11, 10.78], [6.94, 3.71, 11.07], [5.97, 6.06, 11.13], [4.44, 9.7, 11.38], [5.46, 1.05, 11.41], [4.09, 6.96, 12.29], [6.71, 8.41, 12.31], [3.61, 1.97, 12.51], [2.6, 4.27, 12.58], [1.81, 6.9, 12.89], [1.34, 1.7, 13.04], [0.66, 3.6, 13.19], [4.77, 8.64, 13.19], [6.58, 5.5, 13.35], [6.11, 0.3, 13.5], [5.33, 2.93, 13.8], [4.31, 5.23, 13.88], [2.83, 8.88, 14.07], [3.84, 0.24, 14.09], [2.47, 6.16, 15.02], [5.1, 7.61, 15.04], [2.0, 1.17, 15.23], [0.98, 3.47, 15.31], [6.81, 6.1, 15.61], [6.34, 0.9, 15.76], [5.65, 2.8, 15.92], [3.15, 7.84, 15.92], [4.97, 4.7, 16.07], [6.11, 9.59, 16.22], [3.71, 2.13, 16.53], [2.7, 4.43, 16.6], [7.82, 8.08, 16.8], [3.84, 9.53, 16.82], [7.47, 5.36, 17.75], [3.48, 6.81, 17.77], [0.38, 0.37, 17.96], [5.98, 2.67, 18.03], [5.2, 5.3, 18.34], [4.72, 0.1, 18.49], [4.04, 2.0, 18.64], [1.54, 7.04, 18.64], [3.35, 3.9, 18.8], [4.5, 8.79, 18.95], [2.1, 1.33, 19.25], [1.08, 3.63, 19.33], [6.21, 7.28, 19.52], [2.22, 8.73, 19.54], [5.85, 4.55, 20.49], [1.87, 5.99, 20.49], [6.97, 9.65, 20.68], [4.35, 1.9, 20.78], [3.56, 4.46, 21.07], [4.71, 9.39, 21.23], [2.43, 1.22, 21.35], [6.56, 6.23, 21.34], [1.76, 3.13, 21.58], [2.86, 7.96, 21.62], [0.49, 0.56, 21.83], [6.1, 2.81, 22.03], [4.57, 6.44, 22.2], [7.19, 7.89, 22.27], [4.23, 3.68, 23.38], [6.83, 5.19, 23.24], [5.28, 8.91, 23.44], [2.7, 1.11, 23.52], [1.88, 3.64, 23.96], [3.06, 8.61, 23.84], [0.73, 0.37, 23.91], [4.91, 5.45, 23.96], [6.76, 2.26, 24.15], [1.25, 7.39, 24.41], [7.1, 9.84, 24.37], [4.59, 1.79, 24.78], [2.94, 5.73, 24.75], [5.57, 7.09, 24.94], [6.82, 4.49, 37.9], [4.85, 5.12, 37.05], [5.47, 3.86, 35.36], [3.51, 4.49, 34.5], [6.81, 4.49, 32.79], [4.85, 5.12, 31.93], [5.48, 3.87, 30.21], [3.53, 4.47, 29.39], [4.12, 3.23, 27.69], [4.9, 5.01, 26.74], [2.88, 5.75, 37.9], [7.53, 6.38, 37.05], [1.54, 5.12, 35.36], [6.19, 5.75, 34.5], [2.88, 5.75, 32.79], [7.53, 6.38, 31.93], [1.55, 5.13, 30.19], [6.21, 5.72, 29.35], [6.78, 4.48, 27.61], [7.59, 6.38, 26.81], [5.57, 7.01, 37.9], [3.6, 7.64, 37.05], [4.22, 6.38, 35.36], [2.26, 7.01, 34.5], [5.56, 7.01, 32.79], [3.6, 7.64, 31.93], [4.22, 6.38, 30.18], [2.23, 7.05, 29.45], [2.9, 5.66, 26.67], [3.6, 7.61, 26.97], [1.64, 8.28, 37.9], [6.28, 8.9, 37.05], [6.91, 7.64, 35.36], [4.94, 8.27, 34.5], [1.63, 8.27, 32.79], [6.28, 8.91, 31.93], [6.89, 7.62, 30.22], [4.91, 8.3, 29.44], [5.59, 7.06, 26.9], [6.33, 8.89, 27.04], [4.32, 9.54, 37.9], [0.74, 0.08, 37.05], [2.97, 8.9, 35.36], [7.62, 9.54, 34.5], [4.31, 9.54, 32.79], [0.74, 0.08, 31.93], [2.97, 8.89, 30.24], [7.63, 9.52, 29.4], [1.7, 8.22, 27.72], [0.77, 0.03, 26.96], [5.38, 0.71, 37.9], [3.42, 1.34, 37.05], [4.04, 0.08, 35.36], [2.08, 0.71, 34.5], [5.38, 0.71, 32.79], [3.42, 1.34, 31.93], [4.04, 0.06, 30.24], [2.08, 0.71, 29.37], [4.34, 9.5, 27.7], [3.46, 1.32, 26.96], [1.45, 1.97, 37.9], [6.1, 2.6, 37.05], [6.72, 1.34, 35.36], [4.76, 1.97, 34.5], [1.45, 1.97, 32.79], [6.1, 2.6, 31.93], [6.73, 1.34, 30.23], [4.76, 1.96, 29.39], [5.41, 0.67, 27.69], [6.05, 2.55, 26.99], [4.13, 3.23, 37.9], [2.17, 3.86, 37.05], [2.79, 2.6, 35.36], [0.83, 3.23, 34.5], [4.13, 3.23, 32.79], [2.17, 3.86, 31.93], [2.8, 2.61, 30.22], [0.83, 3.24, 29.34], [1.44, 1.93, 27.61], [2.12, 3.79, 26.83]], "relaxed_positions_A": [[7.23, 8.72, 6.9], [1.83, 0.02, 7.21], [6.73, 3.78, 7.15], [5.85, 5.8, 7.33], [5.01, 8.51, 7.34], [4.54, 3.34, 7.52], [4.02, 5.23, 7.98], [6.55, 0.04, 7.88], [3.27, 7.06, 7.93], [2.81, 1.87, 8.04], [2.01, 4.48, 8.29], [7.61, 6.91, 8.27], [4.55, 0.5, 8.73], [0.41, 1.94, 8.5], [5.71, 7.8, 9.55], [1.76, 9.22, 9.74], [5.21, 2.7, 9.8], [4.23, 4.99, 10.01], [3.45, 7.73, 10.18], [2.92, 2.48, 10.3], [2.24, 4.38, 10.48], [6.37, 9.46, 10.48], [1.61, 6.29, 10.57], [1.11, 1.11, 10.78], [6.94, 3.71, 11.07], [5.97, 6.06, 11.13], [4.44, 9.7, 11.38], [5.46, 1.05, 11.41], [4.09, 6.96, 12.29], [6.71, 8.41, 12.31], [3.61, 1.97, 12.51], [2.6, 4.27, 12.58], [1.81, 6.9, 12.89], [1.34, 1.7, 13.04], [0.66, 3.6, 13.19], [4.77, 8.64, 13.19], [6.58, 5.5, 13.35], [6.11, 0.3, 13.5], [5.33, 2.93, 13.8], [4.31, 5.23, 13.88], [2.83, 8.88, 14.07], [3.84, 0.24, 14.09], [2.47, 6.16, 15.02], [5.1, 7.61, 15.04], [2.0, 1.17, 15.23], [0.98, 3.47, 15.31], [6.81, 6.1, 15.61], [6.34, 0.9, 15.76], [5.65, 2.8, 15.92], [3.15, 7.84, 15.92], [4.97, 4.7, 16.07], [6.11, 9.59, 16.22], [3.71, 2.13, 16.53], [2.7, 4.43, 16.6], [7.82, 8.08, 16.8], [3.84, 9.53, 16.82], [7.47, 5.36, 17.75], [3.48, 6.81, 17.77], [0.38, 0.37, 17.96], [5.98, 2.67, 18.03], [5.2, 5.3, 18.34], [4.72, 0.1, 18.49], [4.04, 2.0, 18.64], [1.54, 7.04, 18.64], [3.35, 3.9, 18.8], [4.5, 8.79, 18.95], [2.1, 1.33, 19.25], [1.08, 3.63, 19.33], [6.21, 7.28, 19.52], [2.22, 8.73, 19.54], [5.84, 4.56, 20.47], [1.87, 5.99, 20.47], [6.96, 9.64, 20.71], [4.36, 1.9, 20.77], [3.56, 4.48, 21.08], [4.71, 9.39, 21.24], [2.43, 1.22, 21.35], [6.55, 6.23, 21.34], [1.76, 3.13, 21.55], [2.87, 7.96, 21.64], [0.49, 0.58, 21.81], [6.1, 2.85, 22.02], [4.59, 6.46, 22.21], [7.19, 7.89, 22.26], [4.25, 3.73, 23.37], [6.84, 5.17, 23.19], [5.25, 8.85, 23.51], [2.69, 1.12, 23.49], [1.89, 3.66, 23.9], [3.02, 8.63, 23.85], [0.71, 0.39, 23.88], [4.95, 5.49, 24.01], [6.76, 2.28, 24.14], [1.18, 7.41, 24.43], [7.06, 9.89, 24.31], [4.57, 1.82, 24.7], [2.89, 5.73, 24.67], [5.59, 7.05, 25.04], [6.8, 4.42, 37.83], [4.84, 5.04, 36.98], [5.46, 3.78, 35.29], [3.49, 4.41, 34.43], [6.8, 4.41, 32.72], [4.84, 5.05, 31.87], [5.47, 3.79, 30.16], [3.53, 4.37, 29.38], [4.12, 3.18, 27.65], [4.9, 4.94, 26.71], [2.87, 5.68, 37.83], [7.52, 6.31, 36.98], [1.53, 5.04, 35.29], [6.18, 5.68, 34.43], [2.87, 5.68, 32.72], [7.52, 6.31, 31.87], [1.55, 5.06, 30.13], [6.17, 5.68, 29.21], [6.82, 4.4, 27.52], [7.6, 6.32, 26.8], [5.55, 6.94, 37.83], [3.59, 7.57, 36.98], [4.21, 6.31, 35.29], [2.24, 6.94, 34.43], [5.55, 6.94, 32.72], [3.59, 7.57, 31.87], [4.19, 6.29, 30.13], [2.21, 6.99, 29.42], [2.9, 5.66, 26.57], [3.58, 7.54, 26.98], [1.62, 8.2, 37.83], [6.27, 8.83, 36.98], [6.89, 7.57, 35.29], [4.93, 8.2, 34.43], [1.62, 8.2, 32.72], [6.27, 8.83, 31.87], [6.88, 7.56, 30.16], [4.92, 8.18, 29.31], [5.61, 6.95, 27.29], [6.32, 8.84, 26.98], [4.3, 9.46, 37.83], [0.72, 0.0, 36.98], [2.96, 8.83, 35.29], [7.61, 9.46, 34.43], [4.3, 9.46, 32.72], [0.72, 0.0, 31.87], [2.97, 8.83, 30.18], [7.62, 9.45, 29.34], [1.67, 8.15, 27.68], [0.76, -0.02, 26.94], [5.37, 0.63, 37.83], [3.4, 1.26, 36.98], [4.03, 0.0, 35.29], [2.06, 0.63, 34.43], [5.37, 0.63, 32.72], [3.4, 1.26, 31.87], [4.03, -0.01, 30.17], [2.08, 0.63, 29.3], [4.34, 9.44, 27.6], [3.44, 1.28, 26.92], [1.44, 1.89, 37.83], [6.09, 2.52, 36.98], [6.71, 1.26, 35.29], [4.74, 1.89, 34.43], [1.44, 1.89, 32.72], [6.09, 2.52, 31.87], [6.72, 1.27, 30.16], [4.75, 1.89, 29.33], [5.4, 0.61, 27.61], [6.03, 2.5, 26.95], [4.12, 3.16, 37.83], [2.15, 3.78, 36.98], [2.78, 2.52, 35.29], [0.81, 3.15, 34.43], [4.12, 3.15, 32.72], [2.16, 3.78, 31.87], [2.79, 2.53, 30.17], [0.83, 3.17, 29.28], [1.44, 1.87, 27.56], [2.15, 3.73, 26.79]], "largest_force_eV_per_A": 0.042}, "notes_on_the_results": {"known_limit": "Against measurements of liquid metals on crystals with a gap, this method's works of separation did worse than predicting no change. They are those of ideal, clean faces, and can be many times the measured ones, above all on diamond, SiC and nitrides. "}, "run_times": ["structure search with the learned potential PET-MAD and D3 (178 atoms): 355 s on 16 vCPUs (AMD EPYC).", "r²SCAN+rVV10 potentials and edges of a bulk crystal in our DFT code (14 atoms): 17 s on 16 vCPUs (Intel Xeon).", "HSE06 band edges of a bulk crystal in our DFT code (14 atoms): 13 s on 16 vCPUs (AMD EPYC).", "r²SCAN+rVV10 relaxation of a slab in our DFT code, 3 runs (80 to 178 atoms): 78 to 1,805 s each on 16 vCPUs (AMD EPYC, Intel Xeon).", "r²SCAN+rVV10 single point of a slab in our DFT code (178 atoms): 897 s on 60 vCPUs (Intel Xeon).", "r²SCAN+rVV10 single point of a slab in our DFT code, 2 runs (80 to 98 atoms): 88 to 146 s each on 16 vCPUs (AMD EPYC)."]}